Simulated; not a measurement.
{"formula": "Zr2TiIr3", "space_group": "Immm", "property": "Bader charges", "method": {"name": "r²SCAN, with Bader's analysis of the density", "program": "our DFT code", "known_error": "In our tests on over 100 crystals, our DFT code's and VASP's mean charges of an element differed by 0.01 e in the median, and by about 0.3 e at most, in perchlorates, where our DFT code's match a calculation with all the electrons."}, "notes": ["Sites are numbered by element in the order of the structure's list, and are given only where an element's atoms differ by 0.05 e or more.", "A Bader charge is not an oxidation state: in a salt it's usually smaller, and in an alloy it also counts how the atoms share the space.", "Our own script averages the atoms' charges, and gives any maximum of the density on a bond between two like atoms of a non-metal or metalloid to those atoms.", "Electrons between the atoms, as in an electride, count as an atom's unless the density has a maximum there.", "The values leave out spin–orbit coupling."], "structure": {"cell": {"a": 3.154, "b": 4.398, "c": 14.852}, "sites": [["Zr", "4i", 0, 0, 0.3267], ["Ti", "2b", 0, 0.5, 0.5], ["Ir", "2d", 0.5, 0, 0.5], ["Ir", "4i", 0, 0, 0.1388]], "relaxed_in": "r²SCAN", "starting_structure": "a guess, made by putting other elements into another crystal's structure, and relaxing or resizing it with learned potentials"}, "values": {"mean_charges_e": {"Zr": 1.72, "Ti": 1.59, "Ir": -1.68}, "charges_of_unlike_sites_e": {"Ir1": -1.38, "Ir2": -1.83}, "mean_basin_volumes_Å3": {"Zr": 12.9, "Ti": 8.7, "Ir": 22.8}}, "ground_state": {"method": "r²SCAN", "program": "our DFT code", "energy_above_hull_meV_per_atom": 0, "magnetic_order": "none"}, "run_times": {"this_property": ["Our DFT code, r²SCAN single point with Bader charges (6 atoms, 972 k-points): 24 s on 4 vCPUs (AMD EPYC)."]}}